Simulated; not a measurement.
{"subject": "a clean grain boundary", "material": "WC (WC type)", "boundary": "(32-53) twin boundary", "method": "Plane-wave PAW DFT in our DFT code, at 0 K, without vibrations or spin–orbit coupling. The cell is a periodic bicrystal of 96 atoms, with two equivalent boundaries about 12 Å apart. r²SCAN relaxed its atoms (to 0.01 eV/Å, from a shaken start in place of the program's test for saddles) and its third vector, with the other two held at r²SCAN's bulk lattice. The boundary's energy is the bicrystal's excess over the perfect crystal, on the same k-points in the plane. The work of separation is the energy to part one boundary into two faces in the same repeat, so it has no plastic work and no larger reconstruction. The faces are as the cut leaves them, and may keep part of the boundary. r²SCAN relaxed the faces on a coarser mesh, and their energy is on the bicrystal's. The values in PBEsol and RPBE are single points on r²SCAN's structures, scaled evenly to each method's own bulk volume. The bicrystal's mesh has 76 k-points, a Gaussian smearing of 0.15 eV is extrapolated to none, and the smooth cutoff's middle is 450 eV in r²SCAN, 450 eV in PBEsol and 450 eV in RPBE. The search for lower electronic states was on for these energies.", "search": "Potentials only proposed the structures. 1,377 trials, many with annealing, varied the grains' slide and the boundary's number of atoms, in repeats of up to 2 coincidence cells, at the crystal's own composition. Most ran on the learned potential NEP89, and the learned potential PET-MAD ranked the best. The first two searches, which were independent, ended on the same energy. r²SCAN relaxed 4 candidates, and this is the lowest that ended soundly, or the simplest within 0.003 J/m² plus 0.7% of it. The cut is the weakest that the potential found among 84 flat and wavy ones, with the two weakest compared in r²SCAN.", "lab_check": "Our energies of conducting compounds' boundaries have no lab check, as we found no usable measurement.", "our_tests": "These are of samples from all our crystals. Of 62 boundaries searched again, about three times as long and from other seeds, 4 fell by 3 to 5% in energy and no other by over 1%. In 30, grains 1.7 times as thick changed the energy by 1.3% on average (at most 6.5%), and the excess volume by 0.03 Å (10% of its mean). Relaxing 13 again, with no symmetry and the program's own tolerances and test for saddles, left 12 within 0.5%, while one grain of the other transformed. On six, VASP's r²SCAN was within 3% of our DFT code's in the work of separation, and in the energy within 4%, or 0.003 J/m² for a twin of 0.02.", "doubts": ["Its work of separation is an upper bound, as a larger repeat or a further search may find a weaker cut."], "geometry": {"relation": "The upper grain is the lower one turned by 180° about the boundary's normal.", "disorientation_deg": 77, "lower_grain's_directions": {"x": "[2-1-1-3]"}, "r²SCAN_lattice_constants_A": [2.913, 2.913, 2.836], "in_series": ["twins by 180° about the boundary's normal"]}, "boundary_energy_J_m2": {"r²SCAN": 3.97, "PBEsol": 4.001, "RPBE": 3.664}, "work_of_separation_J_m2": {"r²SCAN": 4.86, "PBEsol": 5.19, "RPBE": 4.09}, "agreement": "The methods agree on the sign of the boundary's energy, and span 8% of r²SCAN's value. The methods agree on the sign of the work of separation, and span 23% of r²SCAN's value.", "r²SCAN_plain_faces": {"about": "r²SCAN relaxed the perfect crystal's slab, 14 Å thick or more and in its smallest repeat, at the flat cut on this plane that the potential found weakest. Where the grains' planes differ, it's the mean of their two slabs. The work to those faces is the work of that cleaving less the boundary's energy.", "work_of_cleaving_the_perfect_crystal_J_m2": 8.87, "work_of_separation_to_those_faces_J_m2": 4.9}, "r²SCAN_form": {"about": "A bond joins unlike atoms within 2.75 Å, so any between like atoms go uncounted. An atom is disturbed if its nearest shells, of twelve or more atoms, lie, as a root mean square, over a tenth of the shortest bond from their places in either grain. A hole's radius is the distance from its middle to the nearest nucleus. Counts are for one boundary.", "excess_volume_A3_per_A2": 0.29, "repeat_in_coincidence_cells": 1, "repeat's_area_A2": 42.2, "the_boundary's_plane_is": "no mirror or glide plane", "disturbed_atoms_per_nm2": 45.0, "net_bonds_missing_per_nm2": 16.6, "bonds_cut_in_separation_per_nm2": 19.0, "shortest_distances_A": {"bicrystal": {"C–C": 1.45, "C–W": 2.11, "W–W": 2.55}, "bulk": {"C–C": 2.84, "C–W": 2.2, "W–W": 2.84}}, "roomiest_hole's_radius_A": {"bicrystal": 2.04, "bulk": 1.82}}, "r²SCAN_sites": {"about": "The 12 most disturbed of the boundary's unlike sites, and then the bulk's.", "columns": ["element", "height_over_the_boundary_A", "in_each_repeat", "bonds", "shortest_bond_A", "mean_bond_A", "voronoi_volume_A3", "bader_charge_e"], "rows": [["C", -0.75, 1, 4, 2.15, 2.2, 10.6, -1.01], ["W", 0.26, 1, 5, 2.17, 2.2, 11.1, 1.38], ["C", 0.99, 1, 6, 2.11, 2.21, 10.4, -1.47], ["W", 0.15, 1, 4, 2.12, 2.14, 12.1, 1.15], ["C", 0.19, 1, 5, 2.12, 2.29, 10.3, -1.03], ["W", -1.78, 1, 6, 2.14, 2.25, 11.5, 1.33], ["C", 1.29, 1, 5, 2.11, 2.22, 12.0, -1.44], ["W", 0.92, 1, 6, 2.15, 2.2, 11.3, 1.49], ["W", -0.94, 1, 5, 2.12, 2.22, 11.1, 1.1], ["C", -0.4, 1, 5, 2.13, 2.17, 11.0, -1.4], ["C", -1.49, 1, 6, 2.12, 2.18, 10.1, -1.47], ["W", 1.64, 1, 5, 2.11, 2.19, 11.2, 1.35], ["W", "bulk", null, 6, 2.2, 2.2, 10.4, 1.49], ["C", "bulk", null, 6, 2.2, 2.2, 10.4, -1.49]]}, "r²SCAN_other_forms": [{"repeat_in_coincidence_cells": 1, "boundary_energy_J_m2": 4.071, "excess_volume_A3_per_A2": 0.3}, {"repeat_in_coincidence_cells": 1, "boundary_energy_J_m2": 4.223, "excess_volume_A3_per_A2": 0.31}], "r²SCAN_structure": {"about": "The relaxed bicrystal, in Cartesian Å. One boundary lies at z = 12.13, and the other at about 0.", "cell": [[4.065, 0.0, 0.0], [0.826, 10.384, 0.0], [0.0, 0.0, 24.268]], "atoms": ["W 4.54 9.70 0.15", "C 0.54 1.24 0.19", "W 4.05 5.63 0.26", "W 2.57 1.83 0.92", "C 4.36 7.70 0.99", "C 3.48 3.76 1.29", "W 2.42 8.22 1.64", "C 3.46 10.21 1.92", "W 1.59 4.39 1.96", "W 0.62 0.44 2.48", "C 2.49 6.27 2.52", "C 1.62 2.37 2.82", "W 4.53 6.87 3.01", "W 3.64 2.98 3.41", "C 1.46 8.83 3.44", "C 0.57 4.87 3.87", "W 3.51 9.43 3.99", "C 3.69 0.97 4.35", "W 2.59 5.50 4.48", "C 3.57 7.42 4.90", "W 1.65 1.58 4.92", "C 2.65 3.48 5.33", "W 1.53 8.03 5.47", "C 2.52 9.96 5.86", "W 0.61 4.11 5.93", "C 1.60 6.03 6.37", "W 3.73 0.18 6.42", "C 0.66 2.10 6.81", "W 3.63 6.65 6.96", "C 4.62 8.55 7.37", "W 2.69 2.72 7.38", "C 3.70 4.65 7.82", "W 2.57 9.17 7.92", "C 2.73 0.70 8.29", "W 1.67 5.27 8.42", "W 0.70 1.30 8.84", "C 2.64 7.16 8.91", "C 1.72 3.26 9.22", "W 0.62 7.78 9.47", "C 1.54 9.72 9.76", "W 3.76 3.86 9.85", "W 3.52 10.26 10.35", "C 0.71 5.78 10.40", "C 3.76 1.85 10.64", "W 2.72 6.37 11.00", "W 1.77 2.50 11.20", "C 3.65 8.30 11.38", "C 2.88 4.37 11.73", "W 0.35 0.68 12.29", "C 4.35 9.15 12.33", "W 0.84 4.76 12.40", "W 2.32 8.56 13.06", "C 0.53 2.68 13.13", "C 1.41 6.63 13.43", "W 2.47 2.16 13.77", "C 1.43 0.18 14.05", "W 3.31 5.99 14.10", "W 4.27 9.94 14.61", "C 2.40 4.12 14.65", "C 3.27 8.01 14.95", "W 0.36 3.51 15.15", "W 1.25 7.41 15.54", "C 3.43 1.55 15.57", "C 4.32 5.52 16.01", "W 1.38 0.95 16.12", "C 1.20 9.41 16.48", "W 2.30 4.89 16.62", "C 1.32 2.96 17.04", "W 3.24 8.81 17.05", "C 2.24 6.90 17.46", "W 3.36 2.35 17.61", "C 2.37 0.43 17.99", "W 4.28 6.28 18.06", "C 3.29 4.36 18.51", "W 1.16 10.21 18.55", "C 4.23 8.29 18.94", "W 1.26 3.74 19.09", "C 0.27 1.83 19.50", "W 2.20 7.67 19.51", "C 1.19 5.73 19.96", "W 2.32 1.22 20.06", "C 2.16 9.69 20.43", "W 3.22 5.12 20.55", "W 4.19 9.08 20.97", "C 2.25 3.22 21.04", "C 3.17 7.12 21.35", "W 4.27 2.61 21.61", "C 3.35 0.66 21.89", "W 1.13 6.53 21.99", "W 1.37 0.12 22.48", "C 4.18 4.61 22.54", "C 1.13 8.53 22.77", "W 2.17 4.02 23.13", "W 3.12 7.89 23.33", "C 1.24 2.08 23.52", "C 2.01 6.01 23.87"]}, "run_times": ["search for the boundary's low forms, on the learned potential NEP89 (in LAMMPS) and the learned potential PET-MAD, 2 runs: 998 to 1,072 s each on 16 vCPUs (AMD EPYC, Intel Xeon).", "r²SCAN relaxation of the bulk, in our DFT code (2 atoms): 23 s on 16 vCPUs (AMD EPYC).", "r²SCAN relaxation of one form of the boundary, with single points of it and of the perfect crystal, in our DFT code, 3 runs (96 atoms): 305 to 636 s each on 16 vCPUs (AMD EPYC, Intel Xeon).", "r²SCAN relaxation of one form of the boundary, with single points of it and of the perfect crystal, in our DFT code (196 atoms): 637 s on 32 vCPUs (Intel Xeon).", "r²SCAN single points of the bicrystal and the perfect crystal, in our DFT code (96 atoms): 1,996 s on 16 vCPUs (Intel Xeon).", "search for the weakest cut, on the learned potential PET-MAD (96 atoms): 100 s on 16 vCPUs (AMD EPYC).", "r²SCAN relaxation and single point of the cleaved cell, in our DFT code, 3 runs (58 to 96 atoms): 38 to 65 s each on one H100.", "PBEsol relaxation of the bulk, in our DFT code (2 atoms): 26 s on 16 vCPUs (AMD EPYC).", "PBEsol single points of the bicrystal and the perfect crystal, in our DFT code (96 atoms): 36 s on one H100.", "PBEsol single point of the cleaved cell, in our DFT code (96 atoms): 28 s on one H100.", "RPBE relaxation of the bulk, in our DFT code (2 atoms): 22 s on 16 vCPUs (AMD EPYC).", "RPBE single points of the bicrystal and the perfect crystal, in our DFT code (96 atoms): 26 s on one H100.", "RPBE single point of the cleaved cell, in our DFT code (96 atoms): 30 s on one H100.", "r²SCAN single points of the bicrystal and the perfect crystal, in our DFT code, 2 runs (96 atoms): 42 to 43 s each on one H100.", "search for the perfect crystal's weakest flat cut, on the learned potential PET-MAD (58 atoms): 36 s on 8 vCPUs (AMD EPYC)."]}